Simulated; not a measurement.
{"formula": "Sn2SiS4", "space_group": "P2_1/c", "property": "band gap", "method": {"name": "HSE06, without phonons or spin–orbit coupling, but for the values that name the coupling", "program": "dft", "known_error": "In our tests on 150 semiconductors to which it gave 1 to 4 eV, HSE06 missed the measured gap by 0.3 eV on average, and was up to about 1 eV too narrow in ionic ones."}, "notes": ["HSE06's band edges were sought on its k-mesh, at points where the ground state's bands lie at or near their edges, and where its own levels pointed to a narrower gap. So a place that symmetry doesn't fix is usually taken from those bands, and is only rough.", "The change that spin–orbit coupling makes to the gap is from HSE06 made self-consistent with it.", "Coordinates of k are in the reciprocal axes of the conventional cell.", "The remaining notes are on the crystal's structure and ground state.", "A crystal with this formula and space group has been made, but this one began from another, predicted structure, and needn't have the same arrangement of atoms."], "values": {"band_gap_eV": 2.51, "gap_type": "indirect", "valence_top_at": "Γ", "conduction_bottom_at": "near k = (0.28, 0, −0.52)", "least_direct_gap_eV": 2.57, "least_direct_gap_at": "zone-boundary point k = (0.5, 0, 0)", "band_gap_with_spin_orbit_eV": 2.48, "least_direct_gap_with_spin_orbit_eV": 2.55}, "measured": ["Measured: band gap 2.0 eV (monoclinic)."], "structure": {"cell": {"a": 8.564, "b": 6.791, "c": 12.802, "beta": 108.9}, "sites": [["Sn", "4e", 0.0582, 0.1588, 0.3745], ["Sn", "4e", 0.4268, 0.6741, 0.1251], ["Si", "4e", 0.2177, 0.2237, 0.6576], ["S", "4e", 0.0416, 0.7198, 0.9281], ["S", "4e", 0.2812, 0.0185, 0.2552], ["S", "4e", 0.2857, 0.5235, 0.2627], ["S", "4e", 0.3498, 0.1984, 0.5421]], "relaxed_in": "r²SCAN+rVV10", "starting_structure": "a guess, made by putting other elements into another crystal's structure, and relaxing or resizing it with learned potentials"}, "ground_state": {"method": "r²SCAN+rVV10", "program": "dft", "energy_above_hull_meV_per_atom": 4, "band_gap_eV": 2.09, "band_gap_with_spin_orbit_eV": 2.07, "magnetic_order": "none"}, "notes_on_the_results": {"notes": ["At their nearest, the two edges' k-points lie 0.29 Å⁻¹ apart."]}, "run_times": {"this_property": ["HSE06 single point with band energies (28 atoms, 12 k-points, bands at 9 k-points): 32 s on 32 vCPUs (Intel Xeon).", "HSE06 single point with band energies (28 atoms, 9 k-points, bands at 2 k-points): 18 s on 16 vCPUs (AMD EPYC).", "HSE06+SOC single point with band energies (28 atoms, 9 k-points, bands at 2 k-points): 79 s on 32 vCPUs (AMD EPYC).", "Together these used 64 vCPU-minutes."]}}